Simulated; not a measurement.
{"material": "R-3m Bi₂Te₃(0001) on R-3m KBiS₂(10-11)", "family": "junctions of semiconductors and insulators", "design": {"substrate": "KBiS2", "film": "Bi2Te3", "fit": 1}, "method": "One abrupt interface between two stoichiometric slabs in vacuum, at 0 K, with the film strained to the substrate. Indices are on the axes of each space group's standard setting. Each crystal was relaxed beforehand in r²SCAN+rVV10 in VASP. The learned potential PET-MAD ranked its faces and endings, and with D3 chose the arrangement, and but for magnetic metals and some other magnets set the film's thinning and inner displacements and each slab's far face, which DFT holds as they are. r²SCAN+rVV10 in our DFT code (PAW, 480 eV, dipole correction) relaxed up to 6 Å on each side of the interface, and the same atoms of each slab alone, for up to three pairs of endings. The values are those of the pair with the highest work of separation less the cost of its two cuts, which is the potential's less what the bare slabs gain in DFT. Band edges are those of the unstrained bulk crystals in HSE06, plus any spin–orbit shift, lined up by the atoms' potentials in each slab's middle, and followed to the interface along any field there. The spin–orbit shifts of KBiS₂ and Bi₂Te₃ are HSE06's own, on that build. They're how far the whole zone's edges move, against the mean potential, when the coupling is turned on.", "check_against_measurements": {"summary": "The valence offsets were compared with published measurements on 103 pairs, whatever face was measured, and the conduction offsets on 40, many of them derived from measured gaps. They were 0.91 and 0.93 eV off (root mean square). Half of the valence offsets were within 0.38 eV, but 19 missed by over 1 eV, and the worst by 3.9 eV. Sorted afterwards, those with a face that is said to be made neutral by a partly filled plane, or with a warning of a field, did no better than predicting no change, and those with a gap of over 6 eV were about 1.2 eV off. The work and the dipole are unchecked. About a fifth of the library was added after this comparison: most of its magnets, ordered alloys and semimetals, every crystal of over 24 atoms, and those with Pr, Nd or a noble gas.", "properties": {"valence offset": {"bar": "missed, with a mean error in a change of 0.92 eV, against a bar of 0.35 and 1.76 for predicting no change", "least_change_taken_as_resolved": "0.95 eV"}, "conduction offset": {"bar": "missed, with a mean error in a change of 0.70 eV, against a bar of 0.35 and 1.42 for predicting no change", "least_change_taken_as_resolved": "0.95 eV"}}}, "known_limit": "Our DFT code often warns that a k-mesh, which is shifted off Γ, lacks the crystal's symmetry. For 107 bulk crystals with that warning, the HSE06 gaps were within 0.1 eV of VASP's. Its effect on the slabs is untested.", "warnings": ["Nothing tests how far the two crystals would react in time, or whether this interface could be grown. Other faces, endings or oxygen contents can give very different values."], "caution": "Some of these results are doubtful; see the notes after them.", "substrate": {"formula": "KBiS2", "space_group": "R-3m", "lattice_lengths_A": [4.108, 4.108, 22.064], "face": "(10-11)", "cells_in_the_ending": 2, "outer_planes_before_relaxing": "Bi, S₂ at 0.9 Å, K₂ at 1.8 Å, S₂ at 2.6 Å", "on_the_relaxed_bare_face": "each element's outermost atom lies at a depth of 0.0 Å for Bi, 0.6 Å for S and 1.2 Å for K", "hse06_gap_eV": 1.55, "r2scan_rvv10_gap_without_spin_orbit_coupling_eV": 1.78, "spin_orbit_coupling_included": true, "bare_ionisation_energy_eV": 4.98, "bare_electron_affinity_eV": 3.43}, "film": {"formula": "Bi2Te3", "space_group": "R-3m", "lattice_lengths_A": [4.393, 4.393, 31.582], "face": "(0001)", "cells_in_the_ending": 1, "outer_planes_before_relaxing": "Te, Bi at 1.7 Å", "on_the_relaxed_bare_face": "each element's outermost atom lies at a depth of 0.0 Å for Te and 1.7 Å for Bi", "note": "The lattice lengths are the unstrained crystal's, and the bare levels the strained film's.", "hse06_gap_eV": 0.08, "r2scan_rvv10_gap_without_spin_orbit_coupling_eV": 0.72, "spin_orbit_coupling_included": true, "bare_ionisation_energy_eV": 5.4, "bare_electron_affinity_eV": 5.31}, "fit": "7 cells of Bi₂Te₃(0001) on 4 of KBiS₂(10-11), with [10-10] along [01-1-1], in 122.4 Å² and 201 atoms; the film is strained by +4.1% and +0.5% in the plane and −2.8% along its normal", "values": {"valence_offset_eV": -0.14, "conduction_offset_eV": -1.6, "work_of_separation_J_per_m2": 0.21, "shortest_distance_across_A": 3.33, "interface_dipole_eV": 0.28, "alignment": "a broken gap (type III), with the lower conduction edge in Bi₂Te₃ and the higher valence edge in KBiS₂"}, "standard_errors": {}, "definitions": {"valence_offset_eV": "The film's valence edge less the substrate's.", "conduction_offset_eV": "The film's conduction edge less the substrate's.", "work_of_separation_J_per_m2": "The energy to part the interface into two relaxed slabs, with the film still strained.", "shortest_distance_across_A": "The shortest distance between an atom of the substrate and one of the film.", "interface_dipole_eV": "How far joining raises the film's levels against the substrate's, from where a common vacuum level puts them."}, "search": ["the learned potential PET-MAD, with D3's dispersion, relaxed 32 placings, and has a work of separation of 0.29 J/m² for this one", "KBiS₂(10-11) is made neutral by a partly filled outer plane, and ends, before relaxing and in 2 cells of its face, in Bi, S₂ at 0.9 Å, K₂ at 1.8 Å, S₂ at 2.6 Å", "Bi₂Te₃ ends, before relaxing and in one cell of its face, in Te, Bi at 1.7 Å"], "other_endings": [], "bonding": "shortest distance across 3.33 Å (Te–Bi, the film's atom first); contacts within 1.17 times their covalent radii and 0.7 Å of both atoms' shortest: Te–Bi 0.8 per nm² at 3.33 Å, Te–K 0.8 per nm² at 3.94 Å", "structure": {"cell_A": [[-2.054, 7.45, 0.0], [-14.378, -7.45, 0.0], [0.0, 0.0, 64.0]], "symbols": "Bi S S K K S S Bi Bi S S K K S S Bi Bi S S K K S S Bi Bi S S K K S S Bi Bi S S K K S S Bi Bi S S K K S S Bi Bi S S K K S S Bi Bi S S K K S S Bi Bi S S K K S S Bi Bi S S K K S S Bi Bi S S K K S S Bi Bi S S K K S S Bi Te Bi Te Bi Te Te Bi Te Bi Te Te Bi Te Bi Te Te Bi Te Bi Te Te Bi Te Bi Te Te Bi Te Bi Te Te Bi Te Bi Te Te Bi Te Bi Te Te Bi Te Bi Te Te Bi Te Bi Te Te Bi Te Bi Te Te Bi Te Bi Te Te Bi Te Bi Te Te Bi Te Bi Te Te Bi Te Bi Te Te Bi Te Bi Te Te Bi Te Bi Te Te Bi Te Bi Te Te Bi Te Bi Te Te Bi Te Bi Te Te Bi Te Bi Te", "substrate_atoms": 96, "positions_from_the_learned_potential_A": [[-8.25, 0.96, 6.5], [-6.25, 2.32, 7.13], [-1.96, 2.42, 7.18], [-4.18, 4.56, 7.74], [-6.08, -2.81, 8.0], [-2.09, 6.86, 8.6], [-4.08, -0.59, 8.9], [-6.05, 1.14, 9.7], [-2.15, 1.16, 9.72], [-4.12, 2.92, 10.55], [-8.21, 2.91, 10.69], [-2.05, 5.18, 11.44], [-6.16, 5.17, 11.51], [-6.16, -0.0, 12.32], [-2.05, -0.0, 12.32], [-4.11, 1.74, 13.24], [-8.22, 1.74, 13.24], [-2.05, 3.49, 14.16], [-6.16, 3.49, 14.16], [-6.16, -1.7, 14.99], [-4.11, 5.75, 14.99], [-4.11, 0.57, 15.83], [-8.22, 0.57, 15.83], [-2.05, 2.31, 16.75], [-6.16, 2.31, 16.75], [-8.22, 4.05, 17.67], [-4.11, 4.05, 17.67], [-4.11, -1.13, 18.51], [-2.05, 6.32, 18.51], [-2.05, 1.13, 19.34], [-6.16, 1.13, 19.34], [-8.22, 2.88, 20.26], [-4.11, 2.88, 20.26], [-6.16, 4.62, 21.18], [-2.05, 4.62, 21.18], [-2.06, -0.58, 22.06], [-6.18, -0.62, 22.24], [-8.22, 1.71, 22.77], [-4.11, 1.67, 22.88], [-6.06, 3.38, 23.8], [-2.17, 3.44, 23.78], [-4.13, 5.14, 24.65], [-6.09, -2.39, 25.03], [-2.11, 7.35, 25.59], [-3.98, -0.26, 26.29], [-6.21, 1.94, 26.16], [-1.98, 2.24, 26.29], [-8.14, 3.33, 27.0], [-14.42, -6.49, 6.5], [-12.41, -5.13, 7.13], [-10.17, 2.42, 7.18], [-10.34, -2.89, 7.74], [-14.3, -2.81, 8.0], [-8.25, -0.59, 8.6], [-12.3, -0.59, 8.9], [-12.22, -6.31, 9.7], [-10.36, 1.16, 9.72], [-10.29, -4.53, 10.55], [-14.37, -4.54, 10.69], [-8.21, -2.27, 11.44], [-12.33, -2.28, 11.51], [-14.38, -0.0, 12.32], [-10.27, -0.0, 12.32], [-12.32, 1.74, 13.24], [-14.38, -5.71, 13.24], [-8.22, -3.96, 14.16], [-12.32, -3.96, 14.16], [-14.38, -1.7, 14.99], [-10.27, -1.7, 14.99], [-12.32, 0.57, 15.83], [-14.38, -6.88, 15.83], [-10.27, 2.31, 16.75], [-12.32, -5.14, 16.75], [-14.38, -3.4, 17.67], [-10.27, -3.4, 17.67], [-12.32, -1.13, 18.51], [-8.22, -1.13, 18.51], [-10.27, 1.13, 19.34], [-12.32, -6.32, 19.34], [-14.38, -4.57, 20.26], [-10.27, -4.57, 20.26], [-12.32, -2.83, 21.18], [-8.22, -2.83, 21.18], [-10.24, -0.58, 22.07], [-14.37, -0.57, 22.04], [-14.38, -5.77, 22.78], [-12.3, 1.67, 22.91], [-12.22, -4.02, 23.8], [-8.3, -4.06, 23.82], [-10.29, -2.31, 24.65], [-14.36, -2.27, 24.71], [-8.31, -0.46, 26.13], [-12.33, -0.08, 25.85], [-12.42, -5.24, 26.27], [-10.18, 2.04, 26.23], [-14.38, -3.77, 26.9], [-13.75, -2.13, 57.5], [-11.23, -2.83, 55.84], [-13.13, -4.6, 53.81], [-13.85, -2.1, 51.82], [-11.33, -2.81, 50.16], [-13.12, -4.59, 47.23], [-10.59, -5.3, 45.57], [-11.29, -2.81, 43.58], [-13.17, -4.58, 41.59], [-10.65, -5.29, 39.93], [-11.26, -2.82, 37.0], [-13.13, -4.59, 35.34], [-13.86, -2.13, 33.36], [-11.31, -2.77, 31.38], [-13.24, -4.63, 29.88], [-9.35, -1.06, 57.5], [-6.83, -1.77, 55.84], [-8.72, -3.53, 53.81], [-9.45, -1.04, 51.82], [-6.93, -1.74, 50.16], [-8.71, -3.53, 47.23], [-8.24, 3.21, 45.57], [-6.89, -1.75, 43.58], [-8.77, -3.52, 41.59], [-8.3, 3.22, 39.93], [-6.86, -1.76, 37.0], [-8.73, -3.53, 35.34], [-9.46, -1.0, 33.31], [-6.96, -1.76, 31.32], [-8.87, -3.45, 29.64], [-10.52, -5.32, 57.5], [-10.06, 1.42, 55.84], [-11.95, -0.34, 53.81], [-10.63, -5.29, 51.82], [-10.16, 1.45, 50.16], [-11.94, -0.34, 47.23], [-9.42, -1.04, 45.57], [-10.12, 1.44, 43.58], [-12.0, -0.33, 41.59], [-9.47, -1.03, 39.93], [-10.08, 1.44, 37.0], [-11.96, -0.33, 35.34], [-10.64, -5.3, 33.33], [-10.2, 1.48, 31.28], [-12.09, -0.34, 29.63], [-4.94, 0.0, 57.5], [-2.43, -0.7, 55.84], [-6.38, 4.98, 53.81], [-5.05, 0.03, 51.82], [-2.53, -0.68, 50.16], [-6.37, 4.98, 47.23], [-3.84, 4.28, 45.57], [-2.49, -0.68, 43.58], [-6.42, 4.99, 41.59], [-3.9, 4.29, 39.93], [-2.46, -0.69, 37.0], [-6.39, 4.99, 35.34], [-5.07, 0.05, 33.31], [-2.53, -0.62, 31.35], [-6.45, 5.08, 29.67], [-8.17, 3.19, 57.5], [-5.66, 2.49, 55.84], [-7.55, 0.72, 53.81], [-8.28, 3.22, 51.82], [-5.76, 2.51, 50.16], [-7.54, 0.73, 47.23], [-5.02, 0.02, 45.57], [-5.72, 2.51, 43.58], [-7.59, 0.74, 41.59], [-5.07, 0.03, 39.93], [-5.68, 2.5, 37.0], [-7.56, 0.73, 35.34], [-8.32, 3.23, 33.3], [-5.75, 2.52, 31.31], [-7.7, 0.76, 29.66], [-0.54, 1.07, 57.5], [-14.46, 0.36, 55.84], [-1.98, 6.05, 53.81], [-0.65, 1.09, 51.82], [-14.56, 0.39, 50.16], [-1.97, 6.05, 47.23], [-13.82, -2.11, 45.57], [-14.52, 0.38, 43.58], [-2.02, 6.06, 41.59], [-13.87, -2.1, 39.93], [-14.49, 0.37, 37.0], [-1.98, 6.05, 35.34], [-0.65, 1.1, 33.34], [-14.56, 0.28, 31.36], [-2.09, 6.06, 29.63], [-3.77, 4.26, 57.5], [-1.26, 3.55, 55.84], [-3.15, 1.79, 53.81], [-3.88, 4.29, 51.82], [-1.35, 3.58, 50.16], [-3.14, 1.79, 47.23], [-0.62, 1.08, 45.57], [-1.32, 3.57, 43.58], [-3.19, 1.8, 41.59], [-0.67, 1.09, 39.93], [-1.28, 3.56, 37.0], [-3.16, 1.79, 35.34], [-3.93, 4.29, 33.34], [-1.42, 3.58, 31.37], [-3.28, 1.82, 29.66]], "relaxed_positions_A": [[-8.25, 0.96, 6.5], [-6.25, 2.32, 7.13], [-1.96, 2.42, 7.18], [-4.18, 4.56, 7.74], [-6.08, -2.81, 8.0], [-2.09, 6.86, 8.6], [-4.08, -0.59, 8.9], [-6.05, 1.14, 9.7], [-2.15, 1.16, 9.72], [-4.12, 2.92, 10.55], [-8.21, 2.91, 10.69], [-2.05, 5.18, 11.44], [-6.16, 5.17, 11.51], [-6.16, -0.0, 12.32], [-2.05, -0.0, 12.32], [-4.11, 1.74, 13.24], [-8.22, 1.74, 13.24], [-2.05, 3.49, 14.16], [-6.16, 3.49, 14.16], [-6.16, -1.7, 14.99], [-4.11, 5.75, 14.99], [-4.11, 0.57, 15.83], [-8.22, 0.57, 15.83], [-2.05, 2.31, 16.75], [-6.16, 2.31, 16.75], [-8.22, 4.05, 17.67], [-4.11, 4.05, 17.67], [-4.11, -1.13, 18.51], [-2.05, 6.32, 18.51], [-2.05, 1.13, 19.34], [-6.16, 1.13, 19.34], [-8.22, 2.88, 20.26], [-4.11, 2.88, 20.26], [-6.16, 4.62, 21.18], [-2.05, 4.62, 21.18], [-2.06, -0.56, 22.01], [-6.17, -0.59, 22.11], [-8.22, 1.7, 22.81], [-4.1, 1.67, 22.95], [-6.06, 3.42, 23.79], [-2.17, 3.46, 23.74], [-4.12, 5.17, 24.6], [-6.11, -2.33, 24.98], [-2.11, 7.42, 25.53], [-3.99, -0.09, 25.89], [-6.21, 2.08, 26.27], [-1.97, 2.29, 26.34], [-8.2, 3.47, 26.98], [-14.42, -6.49, 6.5], [-12.41, -5.13, 7.13], [-10.17, 2.42, 7.18], [-10.34, -2.89, 7.74], [-14.3, -2.81, 8.0], [-8.25, -0.59, 8.6], [-12.3, -0.59, 8.9], [-12.22, -6.31, 9.7], [-10.36, 1.16, 9.72], [-10.29, -4.53, 10.55], [-14.37, -4.54, 10.69], [-8.21, -2.27, 11.44], [-12.33, -2.28, 11.51], [-14.38, -0.0, 12.32], [-10.27, -0.0, 12.32], [-12.32, 1.74, 13.24], [-14.38, -5.71, 13.24], [-8.22, -3.96, 14.16], [-12.32, -3.96, 14.16], [-14.38, -1.7, 14.99], [-10.27, -1.7, 14.99], [-12.32, 0.57, 15.83], [-14.38, -6.88, 15.83], [-10.27, 2.31, 16.75], [-12.32, -5.14, 16.75], [-14.38, -3.4, 17.67], [-10.27, -3.4, 17.67], [-12.32, -1.13, 18.51], [-8.22, -1.13, 18.51], [-10.27, 1.13, 19.34], [-12.32, -6.32, 19.34], [-14.38, -4.57, 20.26], [-10.27, -4.57, 20.26], [-12.32, -2.83, 21.18], [-8.22, -2.83, 21.18], [-10.26, -0.57, 22.02], [-14.38, -0.55, 22.01], [-14.39, -5.76, 22.8], [-12.31, 1.67, 22.94], [-12.22, -4.0, 23.75], [-8.32, -4.03, 23.78], [-10.29, -2.29, 24.61], [-14.36, -2.23, 24.7], [-8.28, -0.18, 25.64], [-12.31, -0.03, 25.75], [-12.43, -5.2, 26.3], [-10.21, 2.12, 26.29], [-14.38, -3.69, 26.86], [-13.74, -2.14, 57.5], [-11.23, -2.85, 55.85], [-13.12, -4.61, 53.82], [-13.85, -2.12, 51.83], [-11.33, -2.82, 50.17], [-13.11, -4.61, 47.24], [-10.59, -5.32, 45.58], [-11.29, -2.83, 43.59], [-13.17, -4.6, 41.6], [-10.64, -5.31, 39.93], [-11.25, -2.84, 37.01], [-13.13, -4.61, 35.34], [-13.87, -2.14, 33.37], [-11.31, -2.79, 31.38], [-13.22, -4.64, 29.84], [-9.34, -1.08, 57.5], [-6.83, -1.78, 55.85], [-8.72, -3.55, 53.82], [-9.45, -1.05, 51.83], [-6.92, -1.76, 50.17], [-8.71, -3.55, 47.24], [-8.24, 3.2, 45.58], [-6.89, -1.77, 43.59], [-8.76, -3.54, 41.6], [-8.29, 3.21, 39.93], [-6.85, -1.77, 37.01], [-8.73, -3.54, 35.34], [-9.46, -1.02, 33.33], [-6.98, -1.75, 31.32], [-8.87, -3.49, 29.64], [-10.52, -5.34, 57.5], [-10.05, 1.41, 55.85], [-11.95, -0.36, 53.82], [-10.62, -5.31, 51.83], [-10.15, 1.43, 50.17], [-11.94, -0.35, 47.24], [-9.41, -1.06, 45.58], [-10.12, 1.43, 43.59], [-11.99, -0.34, 41.6], [-9.47, -1.05, 39.93], [-10.08, 1.42, 37.01], [-11.96, -0.35, 35.34], [-10.63, -5.31, 33.34], [-10.17, 1.47, 31.29], [-12.09, -0.34, 29.67], [-4.94, -0.02, 57.5], [-2.43, -0.72, 55.85], [-6.37, 4.97, 53.82], [-5.05, 0.01, 51.83], [-2.52, -0.7, 50.17], [-6.36, 4.97, 47.24], [-3.84, 4.26, 45.58], [-2.49, -0.7, 43.59], [-6.42, 4.98, 41.6], [-3.89, 4.27, 39.93], [-2.45, -0.71, 37.01], [-6.38, 4.97, 35.34], [-5.07, 0.04, 33.32], [-2.55, -0.62, 31.34], [-6.45, 5.07, 29.69], [-8.17, 3.18, 57.5], [-5.65, 2.47, 55.85], [-7.55, 0.71, 53.82], [-8.28, 3.2, 51.83], [-5.75, 2.5, 50.17], [-7.54, 0.71, 47.24], [-5.01, 0.0, 45.58], [-5.72, 2.49, 43.59], [-7.59, 0.72, 41.6], [-5.07, 0.01, 39.93], [-5.68, 2.48, 37.01], [-7.56, 0.71, 35.34], [-8.32, 3.22, 33.32], [-5.74, 2.5, 31.32], [-7.68, 0.76, 29.64], [-0.54, 1.05, 57.5], [-14.46, 0.34, 55.85], [-1.97, 6.03, 53.82], [-0.65, 1.08, 51.83], [-14.55, 0.37, 50.17], [-1.96, 6.03, 47.24], [-13.81, -2.12, 45.58], [-14.52, 0.36, 43.59], [-2.02, 6.04, 41.6], [-13.87, -2.11, 39.93], [-14.48, 0.36, 37.01], [-1.98, 6.03, 35.34], [-0.66, 1.09, 33.36], [-14.56, 0.31, 31.39], [-2.08, 6.06, 29.67], [-3.77, 4.24, 57.5], [-1.25, 3.54, 55.85], [-3.15, 1.77, 53.82], [-3.87, 4.27, 51.83], [-1.35, 3.56, 50.17], [-3.14, 1.77, 47.24], [-0.61, 1.07, 45.58], [-1.31, 3.56, 43.59], [-3.19, 1.79, 41.6], [-0.67, 1.08, 39.93], [-1.28, 3.55, 37.01], [-3.15, 1.78, 35.34], [-3.92, 4.28, 33.34], [-1.4, 3.56, 31.37], [-3.27, 1.83, 29.63]], "largest_force_eV_per_A": 0.057}, "notes_on_the_results": {"warnings": ["KBiS₂'s bare levels, and so the dipole, are those of its partly filled plane, and may be far from a real surface's. So may the line-up, where the crystals hardly bond.", "Spin–orbit coupling may close or invert Bi₂Te₃'s gap, so its edges may be out by a few tenths of an eV.", "The gap is broken only by edges that were corrected afterwards, with no charge allowed to follow.", "The comparison with measurements had no search of the whole zone, and took every spin–orbit shift from r²SCAN, so it doesn't test how the edges of KBiS₂ and Bi₂Te₃ are found here."]}, "run_times": ["structure search with the learned potential PET-MAD and D3 (201 atoms): 451 s on 16 vCPUs (AMD EPYC).", "r²SCAN+rVV10 potentials and edges of a bulk crystal in our DFT code, 2 runs (4 to 5 atoms): 5 to 7 s each on 16 vCPUs (AMD EPYC).", "HSE06 band edges of a bulk crystal in our DFT code, 2 runs (4 to 5 atoms): 7 to 10 s each on 16 vCPUs (AMD EPYC).", "r²SCAN+rVV10 relaxation of a slab in our DFT code, 3 runs (96 to 201 atoms): 98 to 1,891 s each on 16 vCPUs (Intel Xeon).", "r²SCAN+rVV10 single point of a slab in our DFT code (201 atoms): 315 s on 60 vCPUs (Intel Xeon).", "r²SCAN+rVV10 single point of a slab in our DFT code, 2 runs (96 to 105 atoms): 142 to 223 s each on 16 vCPUs (Intel Xeon).", "HSE06 band edges of KBiS₂, at listed points and over the zone, in our DFT code (4 atoms): 15 s on 16 vCPUs (AMD EPYC).", "HSE06 band edges of KBiS₂ over the zone, without and with spin–orbit coupling, each started from r²SCAN, in our DFT code (4 atoms): 42 s on 16 vCPUs (Intel Xeon).", "HSE06 band edges of Bi₂Te₃, at listed points and over the zone, in our DFT code (5 atoms): 14 s on 16 vCPUs (AMD EPYC).", "HSE06 band edges of Bi₂Te₃ over the zone, without and with spin–orbit coupling, each started from r²SCAN, in our DFT code (5 atoms): 174 s on 16 vCPUs (Intel Xeon)."]}